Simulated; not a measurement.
{"formula": "Sr4SiAt4", "space_group": "C2/m", "property": "orbital make-up of the electronic states", "method": {"name": "r²SCAN+rVV10, with Löwdin's projections of the states", "program": "our DFT code", "known_error": "In our tests on 61 crystals, our DFT code and VASP agreed within 0.05 eV on a centre and 1 point on a share nine times in ten, but another choice of orbitals often changes a share by 10 to 60% of itself, and typically moves a centre by 0.1 eV, or by 0.3 for an early metal's d and 0.7 for a metal's p."}, "notes": ["Our DFT code projects the states on free atoms' orbitals, made orthogonal by Löwdin's method, and our own script averages over energy, so counts and shares are approximate.", "A shell's centre is the mean energy of the middle 80% of its filled states, over all its element's atoms, and its marks are the means around their 10% and 90% points. Its count includes its share of the bonds, so a formally empty shell has one too.", "Energies are from the valence-band top, and states are counted down to −17 eV. A shell may have gaps between its marks, so its centre is a mean and needn't be a level. Weight in a distant band can pull a mark far out, and the centre too.", "The shares of the highest filled and the lowest empty state are means over any states that are degenerate with them. Those within 0.3 eV can differ, since a flatter band nearby can outweigh that state.", "The rest of the states lies in shells that aren't named, such as most elements' outer s, or in no orbital, as between the atoms. Most metals' empty p shells aren't projected on, so their neighbours' counts and shares take in part of that weight.", "The empty d shell of Sr is projected on for the shares, and not for the counts.", "The d shell of Sr is wide enough to take in part of the neighbours' states, so its weight in the filled states can be too high.", "These states are calculated without spin–orbit coupling, which would split At 6p.", "The remaining notes are on the crystal's structure and ground state.", "Nearly all the compounds of At from which the hull is built are copies of like elements' compounds, so a missing competing phase is likelier than usual.", "Spin–orbit coupling, left out unless a result names it, is strong in At. In our r²SCAN tests it raised four astatides' formation energies by 0.2 eV per At atom, lowered KAtF₄'s by as much, and narrowed the astatides' gaps by up to 0.9 eV."], "caution": "The crystal's structure or ground state is in some doubt; see the notes after the results.", "structure": {"cell": {"a": 15.892, "b": 4.733, "c": 11.608, "beta": 120.01}, "sites": [["Sr", "4i", 0.1781, 0, 0.275], ["Sr", "4i", 0.4165, 0, 0.0846], ["Si", "2a", 0, 0, 0], ["At", "4i", 0.1884, 0, 0.789], ["At", "4i", 0.396, 0, 0.5805]], "relaxed_in": "r²SCAN+rVV10", "starting_structure": "a guess, made by putting other elements into another crystal's structure, with its cell estimated from like compounds, by learned potentials and a fit to DFT's volumes"}, "values": {"filled_shells": {"Si 3p": {"electrons_per_atom": 4.5, "centre_eV": -0.63, "lower_mark_eV": -1.0, "upper_mark_eV": -0.2}, "At 6p": {"electrons_per_atom": 5.7, "centre_eV": -3.96, "lower_mark_eV": -4.7, "upper_mark_eV": -3.3}}, "shares_within_0.3_eV_of_the_valence_band_top_percent": {"Si 3p": 60, "Sr 4d": 34, "At 6p": 1, "the rest": 4}, "shares_within_0.3_eV_of_the_conduction_band_bottom_percent": {"Sr 4d": 90, "At 6p": 2, "Si 3p": 1, "the rest": 7}, "shares_of_the_highest_filled_state_percent": {"Si 3p": 59, "Sr 4d": 38, "At 6p": 2, "the rest": 1}, "shares_of_the_lowest_empty_state_percent": {"Sr 4d": 93, "At 6p": 2, "the rest": 5}}, "ground_state": {"method": "r²SCAN+rVV10", "program": "our DFT code", "energy_above_hull_meV_per_atom": 0, "magnetic_order": "none"}, "notes_on_the_results": {"notes": ["The remaining notes are on the crystal's structure and ground state.", "At its size, the gap in r²SCAN+rVV10 is typically 20 to 40% too narrow, by our tests, and can be under half the real one."]}, "run_times": {"this_property": ["Our DFT code, r²SCAN+rVV10 single point with density of states, 2 runs (9 atoms, 7×7×7 k-mesh, 13×13×13 k-mesh for the density of states): 87 s to 2.5 min each on 16 vCPUs.", "Of these, the runs added for the analysis of the shells (methods run: r²SCAN+rVV10) used 23 vCPU-minutes.", "Of these, the runs added for the analysis of the band edges (methods run: r²SCAN+rVV10) used 41 vCPU-minutes.", "A calculation may also rest on runs that weren't added for it."]}}